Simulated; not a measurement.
{"subject": "The ideal tensile strength of the (20-21)[1-210] symmetric tilt boundary of Ru (hcp)", "series": ["Tensile strength of grain boundaries in Ru (hcp): symmetric tilt about [1-210]", "Tensile strength of grain boundaries in Ru (hcp): twins by 180° about the boundary's normal", "Tensile strength of the (20-21)[1-210] symmetric tilt boundary in hcp crystals"], "method": "Plane-wave PAW DFT in VASP 6.6.1 (our patched build, which its runs name), at 0 K, without vibrations or spin–orbit coupling. A periodic bicrystal is stretched along its boundaries' normal, with its width held at the bulk's and no shear strain, and its atoms are relaxed at each step. The strength is the highest normal stress on that path. r²SCAN, PBEsol and RPBE each have a path of their own, on their own lattice and with their own random shaking. The cell is too small for a crack or a dislocation to start locally, so this is an ideal strength, far above a real one. The cell has 44 sites, is 2.7 Å across at its narrowest, and has two equivalent boundaries about 13 Å apart. Their starting form was proposed by a search on potentials, relaxed by DFT in our DFT code, and scaled to VASP's lattice. Strains count from that clean cell's height. The steps are of 3% strain, until the stress has fallen by a fifth, or for three steps after its highest. A bicrystal goes on past such a fall while it has slid more than it has opened, and for up to six steps after its highest while its stress is rising again. Two more, of 1.5% and 0.75%, then start from the highest point so far, and from any earlier peak that it fell a fifth from. Each step's start is shaken by 0.02 Å, and relaxed without symmetry, by an optimiser of ours, to 0.008 eV/Å, or until its stress is 30% under the highest. So a stress that is marked as not fully relaxed shows only where we stopped, and might have fallen to nothing. No test for saddles follows, and the highest point usually lies slightly past an instability. The perfect crystal is stretched along the same direction, but unshaken and in its smallest cell, so no slip or longer wave can lower its strength. The datasets are Ru_pv, the cutoff is 450 eV, and the Gaussian smearing is 0.15 eV. The bicrystal's mesh is 11×3×1. Stresses are corrected for the basis's own (Pulay) stress, which was found from the bulk's energies, and is +0.2 GPa in r²SCAN. The k-points that are listed for the lattice's runs are counted before the crystal's symmetry reduced them. The paths have no spin. r²SCAN's highest point is also solved from a start with parallel moments on its transition metals, though a rough first run in PBEsol can remove weak ones.", "known_errors": "In our tests, other shaking and a finer k-mesh changed 15 strengths of six boundaries by a median 2%, but one by over 10% (Cu with Bi), and moved Cu's stresses before the peak by up to 9% of its strength, and Al's by about 5%. Merely rerunning an Ir boundary that rearranges changed its strength by up to 12%. Doubling the cell's narrow side lowered the strength of Mo's Σ5 (310) by 11%, and made the Σ3 (111) of Mo and W give way sooner too, but didn't change that of NiAl's Σ5 (310). A second code, our DFT code, with the unstretched cell's height and shear relaxed, gave seven r²SCAN strengths from 5% lower to 0.5% higher. ", "lab_check": "Ideal strengths of grain boundaries have no lab check, as real ones fail from flaws at far lower stresses.", "the_perfect_crystal": {"strain_percent_and_stress_GPa": {"r²SCAN": [[0.0, -0.1], [3.0, 16.2], [6.0, 28.4], [9.0, 37.3], [12.0, 43.4], [15.0, 47.3], [18.0, 49.1], [19.5, 49.3], [20.25, 49.2], [21.0, 49.0], [24.0, 47.3], [27.0, 44.6]], "PBEsol": [[0.0, 0.1], [3.0, 16.9], [6.0, 29.6], [9.0, 38.9], [12.0, 45.4], [15.0, 49.6], [18.0, 51.6], [21.0, 51.8], [21.75, 51.6], [22.5, 51.3], [24.0, 50.4], [27.0, 47.9], [30.0, 44.5]], "RPBE": [[0.0, 0.0], [3.0, 14.3], [6.0, 25.1], [9.0, 32.9], [12.0, 38.3], [15.0, 41.6], [18.0, 43.2], [19.5, 43.3], [20.25, 43.2], [21.0, 43.0], [24.0, 41.6], [27.0, 39.3]]}, "strength_GPa": {"r²SCAN": 49.3, "PBEsol": 51.8, "RPBE": 43.3}, "r²SCAN_at_the_highest_stress": {"mean_sideways_stress_GPa": 22.2, "shear_stress_on_the_plane_GPa": 0.0}}, "the_boundary": {"strain_percent_and_stress_GPa": {"r²SCAN": [[0.0, 0.1], [3.0, 15.2], [6.0, 26.6], [9.0, 34.4], [12.0, 36.2], [12.75, 36.0], [13.5, 35.9], [15.0, 35.9], [18.0, 35.9], [21.0, 25.3, "not fully relaxed"]], "PBEsol": [[0.0, 0.1], [3.0, 15.9], [6.0, 27.8], [9.0, 36.1], [12.0, 39.3], [12.75, 39.3], [13.5, 39.0], [15.0, 38.7], [18.0, 27.5, "not fully relaxed"]], "RPBE": [[0.0, -0.1], [3.0, 13.4], [6.0, 23.4], [9.0, 30.3], [12.0, 33.4], [12.75, 32.1], [13.5, 32.0], [15.0, 23.2, "not fully relaxed"]]}, "strength_GPa": {"r²SCAN": 36.2, "PBEsol": 39.3, "RPBE": 33.4}, "r²SCAN_at_the_highest_stress": {"mean_sideways_stress_GPa": 16.2, "shear_stress_on_the_plane_GPa": 0.6}, "r²SCAN_structures": {"most_stretched_bond": {"atoms": "Ru–Ru", "length_A": {"at_0_percent": 2.8, "at_the_highest_stress": 3.6}, "its_nearer_atom_from_a_boundary_A": 0.0}, "roomiest_hole": {"at_0_percent": {"radius_to_the_nearest_nucleus_A": 2.0, "that_atom's_first_distance_from_a_boundary_A": 1}, "at_the_highest_stress": {"radius_to_the_nearest_nucleus_A": 2.1, "that_atom's_first_distance_from_a_boundary_A": 0}, "at_21_percent_not_fully_relaxed": {"radius_to_the_nearest_nucleus_A": 3.0, "that_atom's_first_distance_from_a_boundary_A": 4}}, "largest_sideways_slip_between_neighbours_A": {"at_the_highest_stress": 0.2, "at_21_percent_not_fully_relaxed": 2.1}}}, "result": {"strength_GPa": {"r²SCAN": 36.2, "PBEsol": 39.3, "RPBE": 33.4}, "change_from_the_perfect_crystal_percent": {"r²SCAN": -26.5, "PBEsol": -24.2, "RPBE": -22.8}, "agreement": "The methods span 15% of the highest strength. In r²SCAN, PBEsol and RPBE it's weaker than the perfect crystal."}, "structure": {"about": "The bicrystal at its highest stress, relaxed in r²SCAN, in Cartesian Å. Its boundaries began near 0.5 and 0.0 of its height.", "cell": [[2.708, 0.0, 0.0], [-1.354, 8.854, 0.0], [0.0, 0.0, 28.121]], "atoms": ["Ru 1.36 8.19 0.11", "Ru 1.36 1.59 0.36", "Ru 1.36 4.21 1.21", "Ru 0.01 6.38 1.70", "Ru 1.36 0.04 2.62", "Ru 0.01 2.37 2.63", "Ru 0.01 4.69 3.95", "Ru 1.36 7.00 4.03", "Ru 0.01 0.64 5.02", "Ru 1.36 2.88 5.37", "Ru 1.36 5.38 6.30", "Ru 0.01 7.67 6.46", "Ru 1.36 1.20 7.61", "Ru 0.01 3.48 7.77", "Ru 0.01 5.99 8.70", "Ru 1.36 8.23 9.05", "Ru 0.01 1.86 10.03", "Ru 1.36 4.18 10.12", "Ru 1.36 6.49 11.44", "Ru 0.01 8.82 11.45", "Ru 1.36 2.48 12.37", "Ru 0.00 4.65 12.85", "Ru 0.01 0.68 13.96", "Ru 0.01 7.27 13.70", "Ru 0.00 4.85 15.42", "Ru 1.36 2.54 15.64", "Ru 0.00 8.78 16.28", "Ru 1.36 6.60 16.97", "Ru 1.36 4.08 17.88", "Ru 0.00 1.72 17.83", "Ru 1.36 8.27 19.24", "Ru 0.00 5.96 19.25", "Ru 0.00 3.55 20.34", "Ru 1.36 1.26 20.72", "Ru 0.00 7.59 21.47", "Ru 1.36 5.31 21.85", "Ru 1.36 2.89 22.94", "Ru 0.00 0.58 22.95", "Ru 1.36 7.13 24.36", "Ru 0.01 4.77 24.31", "Ru 0.01 2.25 25.22", "Ru 1.36 0.08 25.91", "Ru 0.01 6.32 26.55", "Ru 1.36 4.00 26.76"]}, "run_times": ["r²SCAN stresses of the perfect crystal, for its lattice, in VASP (2 atoms): 288 s on 16 vCPUs (Intel Xeon).", "PBEsol stresses of the perfect crystal, for its lattice, in VASP (2 atoms): 102 s on 16 vCPUs (Intel Xeon).", "RPBE stresses of the perfect crystal, for its lattice, in VASP (2 atoms): 102 s on 16 vCPUs (Intel Xeon).", "r²SCAN relaxation in VASP, 10 runs (44 atoms): 1,140 to 6,389 s each on 32 vCPUs (AMD EPYC, Intel Xeon).", "r²SCAN single point from other starting moments in VASP (44 atoms): 2,114 s on 32 vCPUs (Intel Xeon).", "PBEsol relaxation in VASP, 9 runs (44 atoms): 886 to 5,749 s each on 32 vCPUs (AMD EPYC, Intel Xeon).", "RPBE relaxation in VASP, 8 runs (44 atoms): 760 to 4,716 s each on 32 vCPUs (AMD EPYC, Intel Xeon).", "r²SCAN relaxation in VASP, 12 runs (2 atoms): 197 to 540 s each on 16 vCPUs (AMD EPYC, Intel Xeon).", "r²SCAN single point from other starting moments in VASP (2 atoms): 396 s on 16 vCPUs (AMD EPYC).", "PBEsol relaxation in VASP, 13 runs (2 atoms): 54 to 159 s each on 16 vCPUs (AMD EPYC, Intel Xeon).", "RPBE relaxation in VASP, 12 runs (2 atoms): 62 to 168 s each on 16 vCPUs (AMD EPYC, Intel Xeon)."]}